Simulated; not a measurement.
{"series": "Diffusion of Cu along grain boundaries of Rh (fcc)", "what_changes": "the boundary", "about": "These values are gathered from the members' own records, and the series may have further members that aren't given here. A pair of members is compared in the methods that have both. The methods disagree on it if two put it in opposite orders, each by more than any stated margin, and it's otherwise too close to tell if one is within that margin. Signs are counted likewise. A percentage is null where the mean size is within the margin. Agreement between methods doesn't show that they're right.", "quantities": [{"quantity": "activation energy in the easiest direction, in eV", "methods_and_checks": ["r²SCAN forms and saddles in the DFT code, from a learned potential's search, with the other methods as single points on those structures, scaled to their own lattices. They're at 0 K, with one defect in a small periodic cell. Each activation energy counts from the lowest state in its own cell, so a boundary that binds the mover can have a higher one than the crystal and still carry more. H, B, C, N and O were made to travel only as interstitials. This sort missed its lab check, of activation energies in metals. Differences between guests in one metal were off by 0.41 eV, or 148% of their measured size. Differences between metals' self-diffusion were off by 0.50 eV, or 54% of their measured size. Most guests' measurements are of the triple product, which includes segregation, and were compared with the route's top over the guest in the perfect crystal. The median of three of our higher-energy boundaries stood for a polycrystal. Each was taken in its easiest direction, though a real polycrystal needs the harder ones too."], "members": [{"member": "Σ3 (111)[1-10] symmetric tilt boundary", "r²SCAN": 3.11, "PBEsol": 3.45, "RPBE": 2.9}, {"member": "Σ11 (113)[1-10] symmetric tilt boundary", "r²SCAN": 2.42, "PBEsol": 2.68, "RPBE": 2.22}, {"member": "Σ3 (112)[1-10] symmetric tilt boundary", "r²SCAN": 2.45, "PBEsol": 2.7, "RPBE": 2.23}, {"member": "Σ9 (221)[1-10] symmetric tilt boundary", "r²SCAN": 1.87, "PBEsol": 1.98, "RPBE": 1.77}, {"member": "Σ5 (001) twist boundary", "r²SCAN": 1.8, "PBEsol": 1.91, "RPBE": 1.62}, {"member": "Σ9 (114)[1-10] symmetric tilt boundary", "r²SCAN": 2.44, "PBEsol": 2.67, "RPBE": 2.25}, {"member": "Σ7 (321)[-111] symmetric tilt boundary", "r²SCAN": 1.9, "PBEsol": 2.05, "RPBE": 1.72}, {"member": "Σ5 (210)[001] symmetric tilt boundary", "r²SCAN": 1.6, "PBEsol": 1.75, "RPBE": 1.53}, {"member": "Σ5 (310)[001] symmetric tilt boundary", "note": "For Cu as an interstitial, or on a site beside an interstitial Rh atom, at the boundary: its highest hop along [001] moves 7 atoms at once, by 9.9 Å in all, in a cell only 9.7 Å wide, so its barrier may depend on that width.", "r²SCAN": 1.35, "PBEsol": 1.46, "RPBE": 1.25}], "agreement": {"margin": 0.05, "all methods": {"on_each_member's_sign": {"agree": 9, "disagree": 0}, "on_each_pair's_order": {"agree": 32, "disagree": 0, "too_close_to_tell": 4}}, "PBEsol against r²SCAN": {"on_each_member's_sign": {"agree": 9, "disagree": 0}, "on_each_pair's_order": {"agree": 32, "disagree": 0, "too_close_to_tell": 4}, "mean_difference": 0.19, "mean_absolute_difference_as_percent_of_the_mean_size": 9.0, "mean_absolute_difference_in_changes_between_members_as_percent_of_their_mean_size": 15.1}, "RPBE against r²SCAN": {"on_each_member's_sign": {"agree": 9, "disagree": 0}, "on_each_pair's_order": {"agree": 32, "disagree": 0, "too_close_to_tell": 4}, "mean_difference": -0.161, "mean_absolute_difference_as_percent_of_the_mean_size": 7.7, "mean_absolute_difference_in_changes_between_members_as_percent_of_their_mean_size": 10.0}}}, {"quantity": "segregation energy of the lowest state, in eV (negative where it's bound)", "methods_and_checks": ["r²SCAN forms and saddles in the DFT code, from a learned potential's search, with the other methods as single points on those structures, scaled to their own lattices. They're at 0 K, with one defect in a small periodic cell. Each activation energy counts from the lowest state in its own cell, so a boundary that binds the mover can have a higher one than the crystal and still carry more. H, B, C, N and O were made to travel only as interstitials. This sort missed its lab check, of activation energies in metals. Differences between guests in one metal were off by 0.41 eV, or 148% of their measured size. Differences between metals' self-diffusion were off by 0.50 eV, or 54% of their measured size. Most guests' measurements are of the triple product, which includes segregation, and were compared with the route's top over the guest in the perfect crystal. The median of three of our higher-energy boundaries stood for a polycrystal. Each was taken in its easiest direction, though a real polycrystal needs the harder ones too."], "members": [{"member": "Σ3 (111)[1-10] symmetric tilt boundary", "r²SCAN": -0.1, "PBEsol": -0.11, "RPBE": -0.09}, {"member": "Σ11 (113)[1-10] symmetric tilt boundary", "r²SCAN": -0.13, "PBEsol": -0.15, "RPBE": -0.12}, {"member": "Σ3 (112)[1-10] symmetric tilt boundary", "r²SCAN": -0.14, "PBEsol": -0.17, "RPBE": -0.12}, {"member": "Σ9 (221)[1-10] symmetric tilt boundary", "r²SCAN": -0.13, "PBEsol": -0.14, "RPBE": -0.11}, {"member": "Σ5 (001) twist boundary", "r²SCAN": -0.21, "PBEsol": -0.24, "RPBE": -0.2}, {"member": "Σ9 (114)[1-10] symmetric tilt boundary", "r²SCAN": -0.25, "PBEsol": -0.26, "RPBE": -0.21}, {"member": "Σ7 (321)[-111] symmetric tilt boundary", "r²SCAN": -0.19, "PBEsol": -0.26, "RPBE": -0.17}, {"member": "Σ5 (210)[001] symmetric tilt boundary", "r²SCAN": -0.2, "PBEsol": -0.26, "RPBE": -0.19}, {"member": "Σ5 (310)[001] symmetric tilt boundary", "note": "For Cu as an interstitial, or on a site beside an interstitial Rh atom, at the boundary: its highest hop along [001] moves 7 atoms at once, by 9.9 Å in all, in a cell only 9.7 Å wide, so its barrier may depend on that width.", "r²SCAN": -0.16, "PBEsol": -0.21, "RPBE": -0.15}], "agreement": {"margin": 0.05, "all methods": {"on_each_member's_sign": {"agree": 9, "disagree": 0}, "on_each_pair's_order": {"agree": 15, "disagree": 0, "too_close_to_tell": 21}}, "PBEsol against r²SCAN": {"on_each_member's_sign": {"agree": 9, "disagree": 0}, "on_each_pair's_order": {"agree": 16, "disagree": 0, "too_close_to_tell": 20}, "mean_difference": -0.0322, "mean_absolute_difference_as_percent_of_the_mean_size": 19.2, "mean_absolute_difference_in_changes_between_members_as_percent_of_their_mean_size": 46.6}, "RPBE against r²SCAN": {"on_each_member's_sign": {"agree": 9, "disagree": 0}, "on_each_pair's_order": {"agree": 16, "disagree": 0, "too_close_to_tell": 20}, "mean_difference": 0.0167, "mean_absolute_difference_as_percent_of_the_mean_size": 9.9, "mean_absolute_difference_in_changes_between_members_as_percent_of_their_mean_size": 17.5}}}, {"quantity": "activation energy in the easiest direction less the perfect crystal's, in eV", "methods_and_checks": ["r²SCAN forms and saddles in the DFT code, from a learned potential's search, with the other methods as single points on those structures, scaled to their own lattices. They're at 0 K, with one defect in a small periodic cell. Each activation energy counts from the lowest state in its own cell, so a boundary that binds the mover can have a higher one than the crystal and still carry more. H, B, C, N and O were made to travel only as interstitials. This sort missed its lab check, of activation energies in metals. Differences between guests in one metal were off by 0.41 eV, or 148% of their measured size. Differences between metals' self-diffusion were off by 0.50 eV, or 54% of their measured size. Most guests' measurements are of the triple product, which includes segregation, and were compared with the route's top over the guest in the perfect crystal. The median of three of our higher-energy boundaries stood for a polycrystal. Each was taken in its easiest direction, though a real polycrystal needs the harder ones too."], "members": [{"member": "Σ3 (111)[1-10] symmetric tilt boundary", "r²SCAN": -0.33, "PBEsol": -0.33, "RPBE": -0.32}, {"member": "Σ11 (113)[1-10] symmetric tilt boundary", "r²SCAN": -1.02, "PBEsol": -1.1, "RPBE": -0.99}, {"member": "Σ3 (112)[1-10] symmetric tilt boundary", "r²SCAN": -0.99, "PBEsol": -1.09, "RPBE": -0.98}, {"member": "Σ9 (221)[1-10] symmetric tilt boundary", "r²SCAN": -1.57, "PBEsol": -1.81, "RPBE": -1.44}, {"member": "Σ5 (001) twist boundary", "r²SCAN": -1.64, "PBEsol": -1.87, "RPBE": -1.59}, {"member": "Σ9 (114)[1-10] symmetric tilt boundary", "r²SCAN": -1.0, "PBEsol": -1.12, "RPBE": -0.96}, {"member": "Σ7 (321)[-111] symmetric tilt boundary", "r²SCAN": -1.54, "PBEsol": -1.73, "RPBE": -1.49}, {"member": "Σ5 (210)[001] symmetric tilt boundary", "r²SCAN": -1.84, "PBEsol": -2.03, "RPBE": -1.68}, {"member": "Σ5 (310)[001] symmetric tilt boundary", "note": "For Cu as an interstitial, or on a site beside an interstitial Rh atom, at the boundary: its highest hop along [001] moves 7 atoms at once, by 9.9 Å in all, in a cell only 9.7 Å wide, so its barrier may depend on that width.", "r²SCAN": -2.09, "PBEsol": -2.32, "RPBE": -1.97}], "agreement": {"margin": 0.05, "all methods": {"on_each_member's_sign": {"agree": 9, "disagree": 0}, "on_each_pair's_order": {"agree": 32, "disagree": 0, "too_close_to_tell": 4}}, "PBEsol against r²SCAN": {"on_each_member's_sign": {"agree": 9, "disagree": 0}, "on_each_pair's_order": {"agree": 32, "disagree": 0, "too_close_to_tell": 4}, "mean_difference": -0.153, "mean_absolute_difference_as_percent_of_the_mean_size": 11.5, "mean_absolute_difference_in_changes_between_members_as_percent_of_their_mean_size": 15.2}, "RPBE against r²SCAN": {"on_each_member's_sign": {"agree": 9, "disagree": 0}, "on_each_pair's_order": {"agree": 32, "disagree": 0, "too_close_to_tell": 4}, "mean_difference": 0.0667, "mean_absolute_difference_as_percent_of_the_mean_size": 5.0, "mean_absolute_difference_in_changes_between_members_as_percent_of_their_mean_size": 10.1}}}, {"quantity": "activation energy of that mover's dilute flux in the easiest direction less the perfect crystal's, in eV (with the segregation energy counted)", "methods_and_checks": ["r²SCAN forms and saddles in the DFT code, from a learned potential's search, with the other methods as single points on those structures, scaled to their own lattices. They're at 0 K, with one defect in a small periodic cell. Each activation energy counts from the lowest state in its own cell, so a boundary that binds the mover can have a higher one than the crystal and still carry more. H, B, C, N and O were made to travel only as interstitials. This sort missed its lab check, of activation energies in metals. Differences between guests in one metal were off by 0.41 eV, or 148% of their measured size. Differences between metals' self-diffusion were off by 0.50 eV, or 54% of their measured size. Most guests' measurements are of the triple product, which includes segregation, and were compared with the route's top over the guest in the perfect crystal. The median of three of our higher-energy boundaries stood for a polycrystal. Each was taken in its easiest direction, though a real polycrystal needs the harder ones too."], "members": [{"member": "Σ3 (111)[1-10] symmetric tilt boundary", "r²SCAN": -0.43, "PBEsol": -0.44, "RPBE": -0.41}, {"member": "Σ11 (113)[1-10] symmetric tilt boundary", "r²SCAN": -1.15, "PBEsol": -1.25, "RPBE": -1.11}, {"member": "Σ3 (112)[1-10] symmetric tilt boundary", "r²SCAN": -1.14, "PBEsol": -1.25, "RPBE": -1.1}, {"member": "Σ9 (221)[1-10] symmetric tilt boundary", "r²SCAN": -1.7, "PBEsol": -1.94, "RPBE": -1.55}, {"member": "Σ5 (001) twist boundary", "r²SCAN": -1.85, "PBEsol": -2.11, "RPBE": -1.79}, {"member": "Σ9 (114)[1-10] symmetric tilt boundary", "r²SCAN": -1.25, "PBEsol": -1.37, "RPBE": -1.17}, {"member": "Σ7 (321)[-111] symmetric tilt boundary", "r²SCAN": -1.73, "PBEsol": -1.99, "RPBE": -1.66}, {"member": "Σ5 (210)[001] symmetric tilt boundary", "r²SCAN": -2.04, "PBEsol": -2.29, "RPBE": -1.87}, {"member": "Σ5 (310)[001] symmetric tilt boundary", "note": "For Cu as an interstitial, or on a site beside an interstitial Rh atom, at the boundary: its highest hop along [001] moves 7 atoms at once, by 9.9 Å in all, in a cell only 9.7 Å wide, so its barrier may depend on that width.", "r²SCAN": -2.24, "PBEsol": -2.53, "RPBE": -2.11}], "agreement": {"margin": 0.05, "all methods": {"on_each_member's_sign": {"agree": 9, "disagree": 0}, "on_each_pair's_order": {"agree": 34, "disagree": 0, "too_close_to_tell": 2}}, "PBEsol against r²SCAN": {"on_each_member's_sign": {"agree": 9, "disagree": 0}, "on_each_pair's_order": {"agree": 34, "disagree": 0, "too_close_to_tell": 2}, "mean_difference": -0.182, "mean_absolute_difference_as_percent_of_the_mean_size": 12.1, "mean_absolute_difference_in_changes_between_members_as_percent_of_their_mean_size": 17.2}, "RPBE against r²SCAN": {"on_each_member's_sign": {"agree": 9, "disagree": 0}, "on_each_pair's_order": {"agree": 34, "disagree": 0, "too_close_to_tell": 2}, "mean_difference": 0.0844, "mean_absolute_difference_as_percent_of_the_mean_size": 5.6, "mean_absolute_difference_in_changes_between_members_as_percent_of_their_mean_size": 9.6}}}]}